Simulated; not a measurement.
{"formula": "GdPo", "space_group": "P-6m2", "property": "plasma frequency and Fermi velocity", "method": {"name": "r²SCAN+rVV10", "program": "The DFT code and BoltzTraP2 26.3.1", "known_error": "In our tests on 28 metals, its plasma frequencies missed the measured ones by 13% in the median and were mostly too high, most of all in the magnets Fe and FeSn, at 1.7 and 2.6 times the measured."}, "notes": ["BoltzTraP2 interpolated the bands from 270 irreducible k-points. The sums over the Fermi surface are at 300 K, without spin–orbit coupling. The plasma frequency is Drude's, unscreened. All electrons are taken to have one mean free path λ, which isn't calculated. Correlations that make electrons heavier are left out.", "These are the figures of the magnetic order that is given, and can change much with that order.", "The remaining notes are on the crystal's structure and ground state.", "Two compounds that might be among its lowest competing phases, Gd₈Po₃ (structure by analogy, space group C2/m, with 44 atoms in its primitive cell) and Gd₂Po (structure by analogy, space group Pnma, with 36 atoms in its primitive cell), went uncalculated, so the energy above the hull may be too low.", "Rough estimates, from structures that learned potentials relaxed, put some other structures of this formula higher, and DFT didn't calculate them.", "Nearly all the compounds of Po from which the hull is built are copies of like elements' compounds, so a missing competing phase is likelier than usual."], "caution": "The crystal's structure or ground state is in some doubt; see the notes after the results.", "structure": {"cell": {"a": 4.198, "c": 4.215}, "sites": [["Gd", "1a", 0, 0, 0], ["Po", "1d", "1/3", "2/3", 0.5]], "relaxed_in": "r²SCAN+rVV10", "starting_structure": "a guess, made by putting other elements into another crystal's structure, with its cell estimated from like compounds, by learned potentials and a fit to DFT's volumes"}, "values": {"plasma_frequency_eV": 1.42, "rms_fermi_velocity_1e5_m_per_s": 4.48, "resistivity_times_mean_free_path_1e-16_ohm_m2": 116, "lowest_plasma_frequency_eV": 1.31, "highest_plasma_frequency_eV": 1.62, "resistivity_times_mean_free_path_along_best_axis_1e-16_ohm_m2": 93.2, "resistivity_times_mean_free_path_along_worst_axis_1e-16_ohm_m2": 132, "spin_polarisation_of_current_percent": 23}, "ground_state": {"method": "r²SCAN+rVV10", "program": "dft", "energy_above_hull_meV_per_atom": 0, "magnetic_order": "ferromagnetic"}, "notes_on_the_results": {"notes": ["The plasma frequency is 1.31 eV in the ab plane and 1.62 along c, with a root mean square of 1.42.", "The resistivity times λ is 132 × 10⁻¹⁶ Ω m² in the ab plane and 93.2 along c, with a harmonic mean of 116.", "The mean plasma frequency is 1.12 eV for the majority spin and 0.88 eV for the minority spin, which add in squares. In these sums the two spins have 0.05 and 0.07 states per eV and atom, with root-mean-square velocities of 5.51 and 3.60 × 10⁵ m/s. With one relaxation time, the current's spin polarisation is 23%, in favour of the majority spin.", "The remaining notes are on the crystal's structure and ground state.", "r²SCAN+rVV10 can choose the wrong magnetic order in a metal."]}, "run_times": {"this_property": ["r²SCAN+rVV10 single point with band energies, 2 runs (2 atoms, 16×16×16 k-mesh, spin-polarised): 2.6 min (bands at 96 k-points) and 3.0 min (bands at 270 k-points) on 4 vCPUs (Intel Xeon).", "r²SCAN+rVV10 single point with band energies (2 atoms, 16×16×16 k-mesh, bands at 320 k-points, spin-polarised): 40 s on 16 vCPUs (Intel Xeon).", "BoltzTraP2, band interpolation and Boltzmann transport, 2 runs (2 atoms, 3 bands): 5 s (96 irreducible k-points) and 5 s (270 irreducible k-points) on 4 vCPUs (AMD EPYC).", "Together these used 34 vCPU-minutes."]}}